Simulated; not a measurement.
{"property": "local vibrational modes of a defect", "host": "monoclinic HfO₂", "formula": "HfO2", "defect": "F on a site of O paired with an interstitial H", "symbol": "F_O–H_i", "charge": "0", "space_group_of_the_host": "P2_1/c", "series": ["Local modes of an interstitial H paired with another defect, in monoclinic HfO₂", "Local modes of F_O–H_i in monoclinic HfO₂, by charge", "Local modes of F_O–H_i(0) across hosts"], "method": "Every value is calculated by DFT, and not measured, in the plane-wave PAW program VASP 6.6.1, and is in the meta-GGA r²SCAN unless it's under another method's name. The cell has 96 sites, on the lattice of r²SCAN in our DFT code, with one mean-value k-point, a cutoff of 500 eV and the PAW files F_GW_new, H_GW, Hf_sv_GW and O_GW_new. Each run began with a rough one in PBEsol. The form and spin that it starts from were the lowest at this charge in HSE06, in a search of many sites, shapes and spins in our DFT code, on an earlier build, in which this charge is stable for some Fermi levels. That leaves out states whose carrier spreads into the host's bands. Such a search misses a lower form in about 4% of cases. r²SCAN relaxed that start, and moved each light atom (H#2 and F#1) by ±0.02 Å along three axes. The other force constants began as the perfect supercell's in r²SCAN, with guessed springs for new bonds. Those that a local mode needs were then calculated, by further moves along it, until at least 95% of it lay along calculated moves. That analysis is by our own code. To compare methods, the screened hybrid HSE06 and the GGAs PBEsol and RPBE were each set to relax the defect in that cell, and to move it there along the highest of those modes, up to three (only the highest of a degenerate set), allowing for a small change in their shape. All keep that one lattice. Each method's own would change its values. There is no dispersion term, spin–orbit coupling, temperature or zero-point expansion of the lattice.", "lab_check": "For modes of H, r²SCAN passed a check against 43 measured lines, mostly stretches, in Si, Ge, III–V and II–VI compounds and oxides. Taking the anharmonic fundamental where one is given, it was 3.3% off on average and 12% at worst, and its changes between defects in one host were 15% off, with the right sign in all 61 that were over 3%. Ten of those stretches have only a harmonic value, which was 5% too high on average. With the same anharmonic shifts, HSE06 was about 4% off (mostly too high), PBEsol 6% (mostly too low) and RPBE 3%. For modes of heavier atoms, r²SCAN passed a check against 45 measured lines in semiconductors, with none in an oxide. It found no mode for one. Its harmonic values of the rest were 2.0% off on average and 9% at worst, and its changes between defects in one host were 8% off, with the right sign in 269 of the 270 that were over 3%. HSE06 was about 2% off, and PBEsol and RPBE 3 to 4% too low. Over both H and heavier atoms, 45 isotope shifts were 4.6% off. Most of the measured lines were read in abstracts, reviews and tables, and no mode in a gap of the host's bands was among them.", "known_error": "In 95 defects in oxides, nitrides and other crystals with wide gaps, a cell of about twice this size changed local modes by 0.5% on average and 2.6% at most, but for one that relaxed otherwise. A 2×2×2 k-mesh changed those of about 120 defects by 0.2% on average and 3% at most. Harder PAW files at 950 eV changed 115 defects' modes by 0.5% on average and 7% at most. Moving every atom changed three defects' by at most 0.2%. A mode near a band's edge can count as local in one cell and not in another, and one can be missed if it's weakly localised, above all in a gap, or if it lies mostly on a displaced neighbour. Under 1,000 cm⁻¹ HSE06's values, which come from its forces, are now and then rough. ", "definitions": "A local mode here lies outside the perfect crystal's phonon bands (over 1% above their top, or in a gap and 2.5% clear of them), and has at least 30% of its kinetic energy on the light atoms and their neighbours. The defect's other atoms may have modes of their own, which are given apart, and only where they were calculated and lie over 2% above the bands. The point group is that of the atoms within about 3 Å of the defect, to 0.05 Å. Modes that it makes degenerate are given as one, at their mean, since the cell's shape and its k-points can split them, and can lower the point group too. Wavenumbers are harmonic unless they're called anharmonic, and are for each element's commonest isotope. Whether a mode shows in infrared absorption or Raman scattering isn't calculated. A light atom's force constants and own wavenumbers are with every other atom held, along its three principal axes, and aren't lines of a spectrum. Its quartiles are those of the wavenumbers among which its kinetic energy along that axis is shared once all atoms move. Inside the host's bands these are rough, since they rest mostly on the perfect crystal's force constants, and are no sharp lines. A small v is a vacancy.", "notes": ["PBEsol has no values, as by our test it relaxed to another structure, or put the unpaired electrons elsewhere."], "structure_in_r²SCAN": {"shape": "One F lies 0.46 Å from a 3-fold site of O, with 1 H at 2.12 Å, 3 Hf at 2.15 to 2.27 Å and 5 O at 2.52 to 2.64 Å. One H lies between the sites, with 2 Hf at 2.00 to 2.04 Å, 1 F at 2.12 Å and 3 O at 2.19 to 2.25 Å. Those two atoms are 2.12 Å apart.", "point_group": "C1", "atoms_Å": {"F#1": "0.000 0.000 0.000", "H#2": "-1.339 0.758 1.461", "Hf#3": "-1.509 -1.190 1.057", "Hf#4": "-1.887 0.914 3.425", "Hf#5": "1.548 1.407 0.489", "O#6": "-3.248 -0.193 1.945", "O#7": "-2.619 2.460 2.126", "O#8": "-0.820 -0.792 3.002", "Hf#9": "-1.048 0.957 -1.771", "O#10": "0.685 1.997 -1.377", "O#11": "0.149 -0.546 -2.462", "Hf#12": "-3.638 1.346 0.518", "O#13": "-2.491 -0.161 -0.679", "O#14": "0.249 -2.282 1.222", "O#15": "2.529 -0.179 -0.725"}, "largest_force_left_eV/Å": 0.007}, "electrons_in_r²SCAN": {"net_spin_μB": 0, "least_gap_within_one_spin_at_the_k_point_eV": 4.0, "energies_of_other_net_spins_above_it_unrelaxed_eV": {"2 μB": 4.32}}, "top_of_the_host's_phonon_bands_in_r²SCAN": "820 cm⁻¹, from the force constants of a perfect cell of 144 sites. Those lack the long-range field of the longest longitudinal optical waves, which may lie higher, or in a gap. Without that field a gap among the optical bands can also close, and a mode in it then isn't listed.", "local_modes": [{"r²SCAN_wavenumber_cm⁻¹": 1441, "degeneracy": 1, "lies": "76% above the host's phonon bands", "shares_of_its_kinetic_energy": {"H#2": 0.97}, "moves_for_a_longest_of_1": {"H#2": "-0.66 0.31 0.68"}, "changes_of_bonds_with_those_moves": {"H#2–Hf#3": 0.39, "H#2–Hf#4": -0.86, "F#1–H#2": 1.02, "H#2–O#6": -0.61, "H#2–O#7": -0.84, "H#2–Hf#12": -0.42}, "isotopes_in_r²SCAN": [{"change": "D in place of H at H#2", "wavenumber_cm⁻¹": 1035, "shift_cm⁻¹": -406.1, "ratio_of_H's_to_D's": 1.393}], "by_method_cm⁻¹": {"r²SCAN": 1441, "HSE06": 1421, "RPBE": 1442}, "methods'_range_as_%_of_their_mean": 1.5}, {"r²SCAN_wavenumber_cm⁻¹": 1377, "degeneracy": 1, "lies": "68% above the host's phonon bands", "shares_of_its_kinetic_energy": {"H#2": 0.97}, "moves_for_a_longest_of_1": {"H#2": "0.18 0.95 -0.26"}, "changes_of_bonds_with_those_moves": {"H#2–Hf#3": 0.89, "H#2–Hf#4": 0.23, "H#2–O#6": 0.65, "H#2–O#7": -0.56, "H#2–O#8": 0.81, "H#2–Hf#12": -0.15}, "isotopes_in_r²SCAN": [{"change": "D in place of H at H#2", "wavenumber_cm⁻¹": 988, "shift_cm⁻¹": -388.7, "ratio_of_H's_to_D's": 1.393}], "by_method_cm⁻¹": {"r²SCAN": 1377, "HSE06": 1376, "RPBE": 1352}, "methods'_range_as_%_of_their_mean": 1.8}, {"r²SCAN_wavenumber_cm⁻¹": 998, "degeneracy": 1, "lies": "22% above the host's phonon bands", "shares_of_its_kinetic_energy": {"H#2": 0.82, "O#6": 0.07, "O#8": 0.06}, "moves_for_a_longest_of_1": {"H#2": "0.73 0.05 0.69", "O#6": "-0.04 -0.04 0.05", "O#8": "-0.03 0.06 -0.02"}, "changes_of_bonds_with_those_moves": {"H#2–Hf#3": 0.25, "H#2–Hf#4": -0.47, "H#2–O#6": 0.57, "H#2–O#7": 0.18, "H#2–O#8": -0.67, "H#2–Hf#12": 0.89}, "isotopes_in_r²SCAN": [{"change": "D in place of H at H#2", "no_value": "It then mixes with other modes, or no longer counts as local."}], "by_method_cm⁻¹": {"r²SCAN": 998, "HSE06": 1002, "RPBE": 970}, "methods'_range_as_%_of_their_mean": 3.2}], "light_atoms_in_r²SCAN": [{"atom": "H#2", "neighbours_Å": {"Hf#3": 1.997, "Hf#4": 2.045, "F#1": 2.122, "O#6": 2.186, "O#7": 2.231, "O#8": 2.247, "Hf#12": 2.553}, "principal_axes": [{"axis": "-0.66 0.30 0.69", "force_constant_eV/Å²": 7.52, "own_wavenumber_cm⁻¹": 1424, "quartiles_cm⁻¹": [1440, 1440, 1440]}, {"axis": "0.17 0.95 -0.25", "force_constant_eV/Å²": 6.88, "own_wavenumber_cm⁻¹": 1362, "quartiles_cm⁻¹": [1380, 1380, 1380]}, {"axis": "0.73 0.05 0.68", "force_constant_eV/Å²": 3.21, "own_wavenumber_cm⁻¹": 930, "quartiles_cm⁻¹": [1000, 1000, 1000]}], "harmonic_zero_point_energy_saved_by_D_meV": 66}, {"atom": "F#1", "neighbours_Å": {"H#2": 2.122, "Hf#5": 2.148, "Hf#3": 2.193, "Hf#9": 2.27, "O#10": 2.521, "O#11": 2.526, "O#13": 2.587, "O#14": 2.6, "O#15": 2.636}, "principal_axes": [{"axis": "-0.79 -0.50 0.35", "force_constant_eV/Å²": 14.4, "own_wavenumber_cm⁻¹": 454, "quartiles_cm⁻¹": [380, 440, 480]}, {"axis": "0.41 -0.02 0.91", "force_constant_eV/Å²": 8.46, "own_wavenumber_cm⁻¹": 348, "quartiles_cm⁻¹": [290, 300, 380]}, {"axis": "0.45 -0.87 -0.22", "force_constant_eV/Å²": 5.62, "own_wavenumber_cm⁻¹": 284, "quartiles_cm⁻¹": [200, 240, 300]}]}], "bonds_by_method_Å": {"mean from H#2 to Hf#3 and Hf#4": {"r²SCAN": 2.021, "HSE06": 2.033, "RPBE": 2.018}, "F#1–H#2": {"r²SCAN": 2.122, "HSE06": 2.126, "RPBE": 2.119}}, "host_crystal": {"primitive_cell_Å": ["5.1136 0.0000 -0.0068", "0.0000 5.1816 0.0000", "-0.8647 0.0000 5.2237"], "supercell_matrices": {"96 sites": [[0, 0, -2], [2, 0, 1], [-1, -2, 0]]}}, "run_times": ["r²SCAN relaxation, force constants and local modes, in VASP, in the small cell (97 atoms): 3,528 s on 32 vCPUs (AMD EPYC).", "HSE06 relaxation and displacements, in VASP, in the small cell (97 atoms): 9,255 s on 32 vCPUs (AMD EPYC).", "PBEsol relaxation and displacements, in VASP, in the small cell (97 atoms): 933 s on 16 vCPUs (Intel Xeon).", "RPBE relaxation and displacements, in VASP, in the small cell (97 atoms): 909 s on 16 vCPUs (AMD EPYC).", "r²SCAN single point at another spin, in VASP, in the small cell (97 atoms): 316 s on 32 vCPUs (AMD EPYC)."]}